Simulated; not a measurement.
{"formula": "InTe", "space_group": "P-6m2", "property": "infrared spectrum", "method": {"name": "r²SCAN+rVV10, from the harmonic vibrations at Γ and the Born charges, with the response to a field in r²SCAN", "program": "dft", "known_error": "In our tests of r²SCAN on 200 measured infrared and Raman lines of 41 crystals, half of the frequencies were within 1.6% and nine in ten within 7%, soft ones worst, but no intensity was compared with a measurement."}, "notes": ["By symmetry, the optical modes are 4A1′ + 4E″, seen in Raman spectra alone; 3A2″, seen in infrared spectra alone; and 3E′, seen in both Raman and infrared spectra.", "Only a few kinds of bond are examined in naming a mode's motion, so it may also stretch others.", "The lines are at their harmonic, transverse frequencies. Stability away from Γ wasn't calculated. Intensities are areas, averaged over directions and for a mole of the formula as it's written. A relative one has the largest as 100, and is null where symmetry forbids the line. Brackets give the direction of the field that is absorbed. Only the main shares of the kinetic energy are given.", "The values leave out spin–orbit coupling.", "The remaining notes are on the crystal's structure and ground state.", "Without spin–orbit coupling, a narrow gap in r²SCAN+rVV10 of a compound of Sb, Te, Hg or Tl can be too wide as well as too narrow."], "caution": "Some of these results are doubtful; see the notes after them.", "structure": {"cell": {"a": 4.312, "c": 17.774}, "sites": [["In", "2g", 0, 0, 0.0782], ["In", "2h", "1/3", "2/3", 0.4218], ["Te", "2g", 0, 0, 0.3443], ["Te", "2i", "2/3", "1/3", 0.1558]], "relaxed_in": "r²SCAN+rVV10", "starting_structure": "a guess, made by putting other elements into another crystal's structure, and relaxing or resizing it with learned potentials"}, "values": {"infrared_active_lines": 6, "strongest_line_cm-1": 144, "its_intensity_km_per_mol": 145, "total_intensity_km_per_mol": 192, "highest_polar_longitudinal_frequency_cm-1": 167, "lines": [{"frequency_cm-1": 17, "symmetry": "E′ (⊥ c)", "relative_intensity": 0, "raman_active": true, "kinetic_energy": "Te 51%, In 49%"}, {"frequency_cm-1": 28, "symmetry": "A2″ (∥ c)", "relative_intensity": 0, "raman_active": false, "kinetic_energy": "Te 51%, In 49%"}, {"frequency_cm-1": 32, "symmetry": "E″", "relative_intensity": null, "raman_active": true, "kinetic_energy": "Te 51%, In 49%"}, {"frequency_cm-1": 34, "symmetry": "E″", "relative_intensity": null, "raman_active": true, "kinetic_energy": "In 51%, Te 49%"}, {"frequency_cm-1": 85, "symmetry": "A1′", "relative_intensity": null, "raman_active": true, "kinetic_energy": "Te 86%"}, {"frequency_cm-1": 91, "symmetry": "A1′", "relative_intensity": null, "raman_active": true, "kinetic_energy": "Te 86%"}, {"frequency_cm-1": 139, "symmetry": "E″", "relative_intensity": null, "raman_active": true, "kinetic_energy": "In 51%, Te 49%", "motion": "stretches In–Te"}, {"frequency_cm-1": 141, "symmetry": "E″", "relative_intensity": null, "raman_active": true, "kinetic_energy": "Te 51%, In 49%", "motion": "stretches In–Te"}, {"frequency_cm-1": 144, "symmetry": "E′ (⊥ c)", "relative_intensity": 100, "raman_active": true, "kinetic_energy": "In 53%, Te 47%", "motion": "stretches In–Te"}, {"frequency_cm-1": 146, "symmetry": "E′ (⊥ c)", "relative_intensity": 19, "raman_active": true, "kinetic_energy": "In 51%, Te 49%", "motion": "stretches In–Te"}, {"frequency_cm-1": 156, "symmetry": "A2″ (∥ c)", "relative_intensity": 13, "raman_active": false, "kinetic_energy": "In 53%, Te 47%", "motion": "stretches In–Te"}, {"frequency_cm-1": 161, "symmetry": "A2″ (∥ c)", "relative_intensity": 0, "raman_active": false, "kinetic_energy": "In 51%, Te 49%", "motion": "stretches In–Te"}, {"frequency_cm-1": 206, "symmetry": "A1′", "relative_intensity": null, "raman_active": true, "kinetic_energy": "In 86%"}, {"frequency_cm-1": 206, "symmetry": "A1′", "relative_intensity": null, "raman_active": true, "kinetic_energy": "In 86%"}]}, "ground_state": {"method": "r²SCAN+rVV10", "program": "dft", "energy_above_hull_meV_per_atom": 0, "magnetic_order": "none"}, "notes_on_the_results": {"notes": ["The Born charges, as means over directions and each element's atoms, are 1.91 for In and −1.91 for Te. A line's dipole needn't follow from the mean Born charges, since their principal values run from 1.08 to 2.34 for In and from −2.34 to −1.05 for Te.", "The lowest vibration at Γ, at 17 cm⁻¹, is too near zero to tell whether the crystal would distort."]}, "run_times": {"this_property": ["r²SCAN+rVV10 finite-difference Γ-point phonons with their ground state (8 atoms, 243 k-points): 58 s on 16 vCPUs (Intel Xeon).", "r²SCAN DFPT permittivity and Born charges with their ground state (8 atoms, 243 k-points, further k-points of its own for the field's response): 46 s on 16 vCPUs (AMD EPYC).", "Together these used 28 vCPU-minutes."]}}